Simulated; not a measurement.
{"series": "Grain boundaries in Si (diamond): symmetric tilt about [1-10]", "what_changes": "the tilt angle, which is 0° on (001)", "about": "These values are gathered from the members' own records, and the series may have further members that aren't given here. A pair of members is compared in the methods that have both. The methods disagree on it if two put it in opposite orders, each by more than any stated margin, and it's otherwise too close to tell if one is within that margin. Signs are counted likewise. A percentage is null where the mean size is within the margin. Agreement between methods doesn't show that they're right.", "quantities": [{"quantity": "the boundary's energy, in J/m²", "methods_and_checks": [{"for": ["17.9°, Σ83 (119)[1-10] symmetric tilt boundary", "22.8°, Σ51 (117)[1-10] symmetric tilt boundary", "26.5°, Σ19 (116)[1-10] symmetric tilt boundary", "38.9°, Σ9 (114)[1-10] symmetric tilt boundary", "50.5°, Σ11 (113)[1-10] symmetric tilt boundary", "59.0°, Σ33 (225)[1-10] symmetric tilt boundary", "62.4°, Σ67 (337)[1-10] symmetric tilt boundary", "70.5°, Σ3 (112)[1-10] symmetric tilt boundary", "80.6°, Σ43 (335)[1-10] symmetric tilt boundary", "86.6°, Σ17 (223)[1-10] symmetric tilt boundary", "90.6°, Σ99 (557)[1-10] symmetric tilt boundary", "93.4°, Σ17 (334)[1-10] symmetric tilt boundary", "124.1°, Σ41 (443)[1-10] symmetric tilt boundary", "129.5°, Σ11 (332)[1-10] symmetric tilt boundary", "134.0°, Σ59 (553)[1-10] symmetric tilt boundary", "153.5°, Σ19 (331)[1-10] symmetric tilt boundary"], "about": "DFT at 0 K in the DFT code, on the lowest form that a search with potentials found, but for any that was set aside. r²SCAN relaxed it, and HSE06 and PBEsol are single points, scaled to their own bulk volumes. The parted faces keep the boundary's repeat, with no larger reconstruction, and may keep part of the boundary. A larger repeat or a further search may find a weaker cut. Our energies of semiconductors' boundaries have no lab check, as we found no usable measurement in Si or Ge."}, {"for": ["109.5°, Σ3 (111)[1-10] symmetric tilt boundary", "141.1°, Σ9 (221)[1-10] symmetric tilt boundary", "163.9°, Σ51 (551)[1-10] symmetric tilt boundary", "168.5°, Σ99 (771)[1-10] symmetric tilt boundary"], "about": "DFT at 0 K in the DFT code, on the lowest form that a search with potentials found, but for any that was set aside. r²SCAN relaxed it, and HSE06 and PBEsol are single points, scaled to their own bulk volumes. The parted faces keep the boundary's repeat, or a small multiple of it, with no larger reconstruction, and may keep part of the boundary. A larger repeat or a further search may find a weaker cut. Our energies of semiconductors' boundaries have no lab check, as we found no usable measurement in Si or Ge."}], "members": [{"member": "17.9°, Σ83 (119)[1-10] symmetric tilt boundary", "note": "Few or none of the search's random starts led straight to this form, so a lower one may well exist. The grains are distorted even in their middles (an atom's neighbours lie up to 0.18 Å from their places), so the two boundaries interact. ", "r²SCAN": 0.605, "HSE06": 0.591, "PBEsol": 0.506}, {"member": "22.8°, Σ51 (117)[1-10] symmetric tilt boundary", "note": "The grains are distorted even in their middles (an atom's neighbours lie up to 0.14 Å from their places), so the two boundaries interact. ", "r²SCAN": 0.63, "HSE06": 0.61, "PBEsol": 0.525}, {"member": "26.5°, Σ19 (116)[1-10] symmetric tilt boundary", "note": "Few or none of the search's random starts led straight to this form, so a lower one may well exist.", "r²SCAN": 0.694, "HSE06": 0.677, "PBEsol": 0.586}, {"member": "38.9°, Σ9 (114)[1-10] symmetric tilt boundary", "note": "Few or none of the search's random starts led straight to this form, so a lower one may well exist. The grains are distorted even in their middles (an atom's neighbours lie up to 0.14 Å from their places), so the two boundaries interact. ", "r²SCAN": 0.45, "HSE06": 0.426, "PBEsol": 0.364}, {"member": "50.5°, Σ11 (113)[1-10] symmetric tilt boundary", "r²SCAN": 0.454, "HSE06": 0.425, "PBEsol": 0.368}, {"member": "59.0°, Σ33 (225)[1-10] symmetric tilt boundary", "note": "Few or none of the search's random starts led straight to this form, so a lower one may well exist.", "r²SCAN": 0.57, "HSE06": 0.554, "PBEsol": 0.48}, {"member": "62.4°, Σ67 (337)[1-10] symmetric tilt boundary", "note": "Few or none of the search's random starts led straight to this form, so a lower one may well exist. The grains are distorted even in their middles (an atom's neighbours lie up to 0.19 Å from their places), so the two boundaries interact. ", "r²SCAN": 0.634, "HSE06": 0.61, "PBEsol": 0.532}, {"member": "70.5°, Σ3 (112)[1-10] symmetric tilt boundary", "note": "Few or none of the search's random starts led straight to this form, so a lower one may well exist.", "r²SCAN": 0.426, "HSE06": 0.401, "PBEsol": 0.346}, {"member": "80.6°, Σ43 (335)[1-10] symmetric tilt boundary", "note": "The grains are distorted even in their middles (an atom's neighbours lie up to 0.13 Å from their places), so the two boundaries interact. ", "r²SCAN": 0.394, "HSE06": 0.375, "PBEsol": 0.322}, {"member": "86.6°, Σ17 (223)[1-10] symmetric tilt boundary", "note": "Few or none of the search's random starts led straight to this form, so a lower one may well exist. The grains are distorted even in their middles (an atom's neighbours lie up to 0.21 Å from their places), so the two boundaries interact. ", "r²SCAN": 0.498, "HSE06": 0.48, "PBEsol": 0.415}, {"member": "90.6°, Σ99 (557)[1-10] symmetric tilt boundary", "note": "Few or none of the search's random starts led straight to this form, so a lower one may well exist. The grains are distorted even in their middles (an atom's neighbours lie up to 0.14 Å from their places), so the two boundaries interact. ", "r²SCAN": 0.493, "HSE06": 0.476, "PBEsol": 0.409}, {"member": "93.4°, Σ17 (334)[1-10] symmetric tilt boundary", "note": "Few or none of the search's random starts led straight to this form, so a lower one may well exist. ", "r²SCAN": 0.527, "HSE06": 0.509, "PBEsol": 0.441}, {"member": "109.5°, Σ3 (111)[1-10] symmetric tilt boundary", "r²SCAN": 0.018, "HSE06": 0.025, "PBEsol": 0.006}, {"member": "124.1°, Σ41 (443)[1-10] symmetric tilt boundary", "r²SCAN": 0.48, "HSE06": 0.47, "PBEsol": 0.408}, {"member": "129.5°, Σ11 (332)[1-10] symmetric tilt boundary", "note": "The grains are distorted even in their middles (an atom's neighbours lie up to 0.16 Å from their places), so the two boundaries interact. ", "r²SCAN": 0.437, "HSE06": 0.429, "PBEsol": 0.367}, {"member": "134.0°, Σ59 (553)[1-10] symmetric tilt boundary", "note": "The grains are distorted even in their middles (an atom's neighbours lie up to 0.18 Å from their places), so the two boundaries interact. ", "r²SCAN": 0.441, "HSE06": 0.432, "PBEsol": 0.371}, {"member": "141.1°, Σ9 (221)[1-10] symmetric tilt boundary", "r²SCAN": 0.226, "HSE06": 0.212, "PBEsol": 0.182}, {"member": "153.5°, Σ19 (331)[1-10] symmetric tilt boundary", "r²SCAN": 0.342, "HSE06": 0.335, "PBEsol": 0.289}, {"member": "163.9°, Σ51 (551)[1-10] symmetric tilt boundary", "r²SCAN": 0.501, "HSE06": 0.496, "PBEsol": 0.434}, {"member": "168.5°, Σ99 (771)[1-10] symmetric tilt boundary", "note": "Few or none of the search's random starts led straight to this form, so a lower one may well exist. On average its cut runs about 4 Å to one side of the boundary's plane, so one face may keep most or all of the boundary. The grains are distorted even in their middles (an atom's neighbours lie up to 0.17 Å from their places), so the two boundaries interact. ", "r²SCAN": 0.513, "HSE06": 0.512, "PBEsol": 0.452}], "agreement": {"margin": 0.02, "all methods": {"on_each_member's_sign": {"agree": 19, "disagree": 0, "too_close_to_tell": 1}, "on_each_pair's_order": {"agree": 168, "disagree": 0, "too_close_to_tell": 22}}, "HSE06 against r²SCAN": {"on_each_member's_sign": {"agree": 19, "disagree": 0, "too_close_to_tell": 1}, "on_each_pair's_order": {"agree": 169, "disagree": 0, "too_close_to_tell": 21}, "mean_difference": -0.0144, "mean_absolute_difference_as_percent_of_the_mean_size": 3.2, "mean_absolute_difference_in_changes_between_members_as_percent_of_their_mean_size": 6.3}, "PBEsol against r²SCAN": {"on_each_member's_sign": {"agree": 19, "disagree": 0, "too_close_to_tell": 1}, "on_each_pair's_order": {"agree": 169, "disagree": 0, "too_close_to_tell": 21}, "mean_difference": -0.0765, "mean_absolute_difference_as_percent_of_the_mean_size": 16.4, "mean_absolute_difference_in_changes_between_members_as_percent_of_their_mean_size": 15.6}}}, {"quantity": "the work of separation, in J/m²", "methods_and_checks": [{"for": ["17.9°, Σ83 (119)[1-10] symmetric tilt boundary", "22.8°, Σ51 (117)[1-10] symmetric tilt boundary", "26.5°, Σ19 (116)[1-10] symmetric tilt boundary", "38.9°, Σ9 (114)[1-10] symmetric tilt boundary", "50.5°, Σ11 (113)[1-10] symmetric tilt boundary", "59.0°, Σ33 (225)[1-10] symmetric tilt boundary", "62.4°, Σ67 (337)[1-10] symmetric tilt boundary", "70.5°, Σ3 (112)[1-10] symmetric tilt boundary", "80.6°, Σ43 (335)[1-10] symmetric tilt boundary", "86.6°, Σ17 (223)[1-10] symmetric tilt boundary", "90.6°, Σ99 (557)[1-10] symmetric tilt boundary", "93.4°, Σ17 (334)[1-10] symmetric tilt boundary", "124.1°, Σ41 (443)[1-10] symmetric tilt boundary", "129.5°, Σ11 (332)[1-10] symmetric tilt boundary", "134.0°, Σ59 (553)[1-10] symmetric tilt boundary", "153.5°, Σ19 (331)[1-10] symmetric tilt boundary"], "about": "DFT at 0 K in the DFT code, on the lowest form that a search with potentials found, but for any that was set aside. r²SCAN relaxed it, and HSE06 and PBEsol are single points, scaled to their own bulk volumes. The parted faces keep the boundary's repeat, with no larger reconstruction, and may keep part of the boundary. A larger repeat or a further search may find a weaker cut. Our energies of semiconductors' boundaries have no lab check, as we found no usable measurement in Si or Ge."}, {"for": ["109.5°, Σ3 (111)[1-10] symmetric tilt boundary", "141.1°, Σ9 (221)[1-10] symmetric tilt boundary", "163.9°, Σ51 (551)[1-10] symmetric tilt boundary", "168.5°, Σ99 (771)[1-10] symmetric tilt boundary"], "about": "DFT at 0 K in the DFT code, on the lowest form that a search with potentials found, but for any that was set aside. r²SCAN relaxed it, and HSE06 and PBEsol are single points, scaled to their own bulk volumes. The parted faces keep the boundary's repeat, or a small multiple of it, with no larger reconstruction, and may keep part of the boundary. A larger repeat or a further search may find a weaker cut. Our energies of semiconductors' boundaries have no lab check, as we found no usable measurement in Si or Ge."}], "members": [{"member": "17.9°, Σ83 (119)[1-10] symmetric tilt boundary", "note": "Few or none of the search's random starts led straight to this form, so a lower one may well exist. The grains are distorted even in their middles (an atom's neighbours lie up to 0.18 Å from their places), so the two boundaries interact. ", "r²SCAN": 2.48, "HSE06": 2.47, "PBEsol": 2.31}, {"member": "22.8°, Σ51 (117)[1-10] symmetric tilt boundary", "note": "The grains are distorted even in their middles (an atom's neighbours lie up to 0.14 Å from their places), so the two boundaries interact. ", "r²SCAN": 2.38, "HSE06": 2.37, "PBEsol": 2.23}, {"member": "26.5°, Σ19 (116)[1-10] symmetric tilt boundary", "note": "Few or none of the search's random starts led straight to this form, so a lower one may well exist.", "r²SCAN": 2.38, "HSE06": 2.38, "PBEsol": 2.26}, {"member": "38.9°, Σ9 (114)[1-10] symmetric tilt boundary", "note": "Few or none of the search's random starts led straight to this form, so a lower one may well exist. The grains are distorted even in their middles (an atom's neighbours lie up to 0.14 Å from their places), so the two boundaries interact. ", "r²SCAN": 2.78, "HSE06": 2.81, "PBEsol": 2.61}, {"member": "50.5°, Σ11 (113)[1-10] symmetric tilt boundary", "r²SCAN": 2.76, "HSE06": 2.74, "PBEsol": 2.6}, {"member": "59.0°, Σ33 (225)[1-10] symmetric tilt boundary", "note": "Few or none of the search's random starts led straight to this form, so a lower one may well exist.", "r²SCAN": 2.48, "HSE06": 2.48, "PBEsol": 2.32}, {"member": "62.4°, Σ67 (337)[1-10] symmetric tilt boundary", "note": "Few or none of the search's random starts led straight to this form, so a lower one may well exist. The grains are distorted even in their middles (an atom's neighbours lie up to 0.19 Å from their places), so the two boundaries interact. ", "r²SCAN": 2.56, "HSE06": 2.58, "PBEsol": 2.4}, {"member": "70.5°, Σ3 (112)[1-10] symmetric tilt boundary", "note": "Few or none of the search's random starts led straight to this form, so a lower one may well exist.", "r²SCAN": 2.94, "HSE06": 2.97, "PBEsol": 2.73}, {"member": "80.6°, Σ43 (335)[1-10] symmetric tilt boundary", "note": "The grains are distorted even in their middles (an atom's neighbours lie up to 0.13 Å from their places), so the two boundaries interact. ", "r²SCAN": 2.88, "HSE06": 2.91, "PBEsol": 2.7}, {"member": "86.6°, Σ17 (223)[1-10] symmetric tilt boundary", "note": "Few or none of the search's random starts led straight to this form, so a lower one may well exist. The grains are distorted even in their middles (an atom's neighbours lie up to 0.21 Å from their places), so the two boundaries interact. ", "r²SCAN": 2.72, "HSE06": 2.76, "PBEsol": 2.59}, {"member": "90.6°, Σ99 (557)[1-10] symmetric tilt boundary", "note": "Few or none of the search's random starts led straight to this form, so a lower one may well exist. The grains are distorted even in their middles (an atom's neighbours lie up to 0.14 Å from their places), so the two boundaries interact. ", "r²SCAN": 2.68, "HSE06": 2.73, "PBEsol": 2.6}, {"member": "93.4°, Σ17 (334)[1-10] symmetric tilt boundary", "note": "Few or none of the search's random starts led straight to this form, so a lower one may well exist. ", "r²SCAN": 2.7, "HSE06": 2.78, "PBEsol": 2.7}, {"member": "109.5°, Σ3 (111)[1-10] symmetric tilt boundary", "r²SCAN": 2.9, "HSE06": 2.92, "PBEsol": 2.72}, {"member": "124.1°, Σ41 (443)[1-10] symmetric tilt boundary", "r²SCAN": 2.8, "HSE06": 2.85, "PBEsol": 2.8}, {"member": "129.5°, Σ11 (332)[1-10] symmetric tilt boundary", "note": "The grains are distorted even in their middles (an atom's neighbours lie up to 0.16 Å from their places), so the two boundaries interact. ", "r²SCAN": 2.91, "HSE06": 2.94, "PBEsol": 2.87}, {"member": "134.0°, Σ59 (553)[1-10] symmetric tilt boundary", "note": "The grains are distorted even in their middles (an atom's neighbours lie up to 0.18 Å from their places), so the two boundaries interact. ", "r²SCAN": 2.89, "HSE06": 2.96, "PBEsol": 2.89}, {"member": "141.1°, Σ9 (221)[1-10] symmetric tilt boundary", "r²SCAN": 3.17, "HSE06": 3.23, "PBEsol": 3.04}, {"member": "153.5°, Σ19 (331)[1-10] symmetric tilt boundary", "r²SCAN": 3.09, "HSE06": 3.15, "PBEsol": 3.06}, {"member": "163.9°, Σ51 (551)[1-10] symmetric tilt boundary", "r²SCAN": 2.95, "HSE06": 2.96, "PBEsol": 2.74}, {"member": "168.5°, Σ99 (771)[1-10] symmetric tilt boundary", "note": "Few or none of the search's random starts led straight to this form, so a lower one may well exist. On average its cut runs about 4 Å to one side of the boundary's plane, so one face may keep most or all of the boundary. The grains are distorted even in their middles (an atom's neighbours lie up to 0.17 Å from their places), so the two boundaries interact. ", "r²SCAN": 2.81, "HSE06": 2.83, "PBEsol": 2.61}], "agreement": {"margin": 0.04, "all methods": {"on_each_member's_sign": {"agree": 20, "disagree": 0}, "on_each_pair's_order": {"agree": 146, "disagree": 9, "too_close_to_tell": 35}}, "HSE06 against r²SCAN": {"on_each_member's_sign": {"agree": 20, "disagree": 0}, "on_each_pair's_order": {"agree": 163, "disagree": 0, "too_close_to_tell": 27}, "mean_difference": 0.028, "mean_absolute_difference_as_percent_of_the_mean_size": 1.2, "mean_absolute_difference_in_changes_between_members_as_percent_of_their_mean_size": 12.9}, "PBEsol against r²SCAN": {"on_each_member's_sign": {"agree": 20, "disagree": 0}, "on_each_pair's_order": {"agree": 146, "disagree": 9, "too_close_to_tell": 35}, "mean_difference": -0.124, "mean_absolute_difference_as_percent_of_the_mean_size": 4.5, "mean_absolute_difference_in_changes_between_members_as_percent_of_their_mean_size": 32.0}}}, {"quantity": "the excess volume, in Å³/Å²", "methods_and_checks": [{"for": ["17.9°, Σ83 (119)[1-10] symmetric tilt boundary", "22.8°, Σ51 (117)[1-10] symmetric tilt boundary", "26.5°, Σ19 (116)[1-10] symmetric tilt boundary", "38.9°, Σ9 (114)[1-10] symmetric tilt boundary", "50.5°, Σ11 (113)[1-10] symmetric tilt boundary", "59.0°, Σ33 (225)[1-10] symmetric tilt boundary", "62.4°, Σ67 (337)[1-10] symmetric tilt boundary", "70.5°, Σ3 (112)[1-10] symmetric tilt boundary", "80.6°, Σ43 (335)[1-10] symmetric tilt boundary", "86.6°, Σ17 (223)[1-10] symmetric tilt boundary", "90.6°, Σ99 (557)[1-10] symmetric tilt boundary", "93.4°, Σ17 (334)[1-10] symmetric tilt boundary", "124.1°, Σ41 (443)[1-10] symmetric tilt boundary", "129.5°, Σ11 (332)[1-10] symmetric tilt boundary", "134.0°, Σ59 (553)[1-10] symmetric tilt boundary", "153.5°, Σ19 (331)[1-10] symmetric tilt boundary"], "about": "DFT at 0 K in the DFT code, on the lowest form that a search with potentials found, but for any that was set aside. r²SCAN relaxed it, and HSE06 and PBEsol are single points, scaled to their own bulk volumes. The parted faces keep the boundary's repeat, with no larger reconstruction, and may keep part of the boundary. A larger repeat or a further search may find a weaker cut. Our energies of semiconductors' boundaries have no lab check, as we found no usable measurement in Si or Ge."}, {"for": ["109.5°, Σ3 (111)[1-10] symmetric tilt boundary", "141.1°, Σ9 (221)[1-10] symmetric tilt boundary", "163.9°, Σ51 (551)[1-10] symmetric tilt boundary", "168.5°, Σ99 (771)[1-10] symmetric tilt boundary"], "about": "DFT at 0 K in the DFT code, on the lowest form that a search with potentials found, but for any that was set aside. r²SCAN relaxed it, and HSE06 and PBEsol are single points, scaled to their own bulk volumes. The parted faces keep the boundary's repeat, or a small multiple of it, with no larger reconstruction, and may keep part of the boundary. A larger repeat or a further search may find a weaker cut. Our energies of semiconductors' boundaries have no lab check, as we found no usable measurement in Si or Ge."}], "members": [{"member": "17.9°, Σ83 (119)[1-10] symmetric tilt boundary", "note": "Few or none of the search's random starts led straight to this form, so a lower one may well exist. The grains are distorted even in their middles (an atom's neighbours lie up to 0.18 Å from their places), so the two boundaries interact. ", "r²SCAN": 0.17}, {"member": "22.8°, Σ51 (117)[1-10] symmetric tilt boundary", "note": "The grains are distorted even in their middles (an atom's neighbours lie up to 0.14 Å from their places), so the two boundaries interact. ", "r²SCAN": 0.3}, {"member": "26.5°, Σ19 (116)[1-10] symmetric tilt boundary", "note": "Few or none of the search's random starts led straight to this form, so a lower one may well exist.", "r²SCAN": 0.36}, {"member": "38.9°, Σ9 (114)[1-10] symmetric tilt boundary", "note": "Few or none of the search's random starts led straight to this form, so a lower one may well exist. The grains are distorted even in their middles (an atom's neighbours lie up to 0.14 Å from their places), so the two boundaries interact. ", "r²SCAN": 0.36}, {"member": "50.5°, Σ11 (113)[1-10] symmetric tilt boundary", "r²SCAN": 0.49}, {"member": "59.0°, Σ33 (225)[1-10] symmetric tilt boundary", "note": "Few or none of the search's random starts led straight to this form, so a lower one may well exist.", "r²SCAN": 0.28}, {"member": "62.4°, Σ67 (337)[1-10] symmetric tilt boundary", "note": "Few or none of the search's random starts led straight to this form, so a lower one may well exist. The grains are distorted even in their middles (an atom's neighbours lie up to 0.19 Å from their places), so the two boundaries interact. ", "r²SCAN": 0.4}, {"member": "70.5°, Σ3 (112)[1-10] symmetric tilt boundary", "note": "Few or none of the search's random starts led straight to this form, so a lower one may well exist.", "r²SCAN": 0.39}, {"member": "80.6°, Σ43 (335)[1-10] symmetric tilt boundary", "note": "The grains are distorted even in their middles (an atom's neighbours lie up to 0.13 Å from their places), so the two boundaries interact. ", "r²SCAN": 0.27}, {"member": "86.6°, Σ17 (223)[1-10] symmetric tilt boundary", "note": "Few or none of the search's random starts led straight to this form, so a lower one may well exist. The grains are distorted even in their middles (an atom's neighbours lie up to 0.21 Å from their places), so the two boundaries interact. ", "r²SCAN": 0.22}, {"member": "90.6°, Σ99 (557)[1-10] symmetric tilt boundary", "note": "Few or none of the search's random starts led straight to this form, so a lower one may well exist. The grains are distorted even in their middles (an atom's neighbours lie up to 0.14 Å from their places), so the two boundaries interact. ", "r²SCAN": 0.24}, {"member": "93.4°, Σ17 (334)[1-10] symmetric tilt boundary", "note": "Few or none of the search's random starts led straight to this form, so a lower one may well exist. ", "r²SCAN": 0.29}, {"member": "109.5°, Σ3 (111)[1-10] symmetric tilt boundary", "r²SCAN": 0.02}, {"member": "124.1°, Σ41 (443)[1-10] symmetric tilt boundary", "r²SCAN": 0.16}, {"member": "129.5°, Σ11 (332)[1-10] symmetric tilt boundary", "note": "The grains are distorted even in their middles (an atom's neighbours lie up to 0.16 Å from their places), so the two boundaries interact. ", "r²SCAN": 0.03}, {"member": "134.0°, Σ59 (553)[1-10] symmetric tilt boundary", "note": "The grains are distorted even in their middles (an atom's neighbours lie up to 0.18 Å from their places), so the two boundaries interact. ", "r²SCAN": 0.17}, {"member": "141.1°, Σ9 (221)[1-10] symmetric tilt boundary", "r²SCAN": 0.08}, {"member": "153.5°, Σ19 (331)[1-10] symmetric tilt boundary", "r²SCAN": 0.04}, {"member": "163.9°, Σ51 (551)[1-10] symmetric tilt boundary", "r²SCAN": 0.01}, {"member": "168.5°, Σ99 (771)[1-10] symmetric tilt boundary", "note": "Few or none of the search's random starts led straight to this form, so a lower one may well exist. On average its cut runs about 4 Å to one side of the boundary's plane, so one face may keep most or all of the boundary. The grains are distorted even in their middles (an atom's neighbours lie up to 0.17 Å from their places), so the two boundaries interact. ", "r²SCAN": 0.0}]}]}